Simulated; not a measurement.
{"property": "segregation of a dopant, solute or vacancy to a planar fault", "host": "Rh", "host_structure": "fcc", "fault": "intrinsic stacking fault on (1 1 1)", "guest": "interstitial O", "series": ["Interstitials at the intrinsic stacking fault on (1 1 1) in fcc Rh"], "definition": "A segregation energy is that of the cell with the guest at a site, less that with it at the reference, 9.3 Å from the fault's middle. A negative one means that the fault binds the guest.", "method": "r²SCAN, with plane waves and PAW, in a fixed periodic cell of 132 sites, in which the faults lie 24 Å apart and the guest 9.3 Å from its images. The learned potential PET-MAD, which knows no charge, relaxed 12 starts, in the empty spheres near the fault and far from it. r²SCAN relaxed every atom from 6 starts, among them the potential's lowest forms, keeping each start's symmetry. The plane waves faded out smoothly about a cutoff of 540 eV, with Gaussian smearing of 0.2 eV, and energies are taken to zero width. It was relaxed on 4×4×1 k-points, and its energy is on 7×7×2. The DFT code's search for lower electronic states ran on each final structure, on the coarser mesh, and included magnetic ones. PBEsol and RPBE repeated the main sites as single points on r²SCAN's structures, at 510 and 510 eV. The structures were scaled by 0.995 for PBEsol and 1.014 for RPBE, which brings the pure host to that functional's own volume. There is no spin–orbit coupling, and no vibration or temperature. Neighbours are listed out to 3.28 Å, or to 1.22 times the nearest one's distance if that is more.", "known_errors": "These segregation energies haven't been checked against measurements. Wider or longer cells, or denser k-meshes, moved the energies of ten substitutional solutes in nonmagnetic elemental metals by 0.005 eV (5%) on average, and at most by 0.02. Larger cells weren't tried in compounds. A search with three times the starts and no symmetry changed one of 13 cases drawn at random, none of them an interstitial, by over 0.01 eV. That was Ni in TiN, by 0.06, which can leave its site in several directions. A metal's expansion is an estimate, corrected by the finer mesh's stress and a guessed stiffness, and can differ by 0.05 Å from its relaxed structure's.", "segregation_energy_on_the_lowest_site_found_in_the_fault's_own_layers_eV": {"r2SCAN": 0.0, "PBEsol": 0.005, "RPBE": 0.006}, "agreement": "Every method is within 0.01 of zero.", "lowest_site_near_the_fault": {"height_ang": 4.9, "segregation_energy_eV": {"r2SCAN": -0.026, "PBEsol": -0.036, "RPBE": -0.029}}, "sites": [{"height_ang": 0.0, "segregation_energy_eV": {"r2SCAN": 0.436}, "r2SCAN": {"neighbours_ang": "6 Rh at 2.067", "bader_charge_e": -0.96, "segregation_on_the_coarser_mesh_eV": 0.379}}, {"height_ang": 0.51, "segregation_energy_eV": {"r2SCAN": 0.298}, "r2SCAN": {"neighbours_ang": "3 Rh at 1.911, 1 Rh at 1.917, 1 Rh at 2.837, 9 Rh at 3.152", "bader_charge_e": -0.87, "segregation_on_the_coarser_mesh_eV": 0.263}}, {"height_ang": 2.7, "segregation_energy_eV": {"r2SCAN": 0.0, "PBEsol": 0.005, "RPBE": 0.006}, "r2SCAN": {"neighbours_ang": "4 Rh at 1.916, 6 Rh at 3.133, 3 Rh at 3.157, 3 Rh at 3.218", "bader_charge_e": -0.87, "segregation_on_the_coarser_mesh_eV": -0.03}}, {"height_ang": 4.9, "segregation_energy_eV": {"r2SCAN": -0.026, "PBEsol": -0.036, "RPBE": -0.029}, "r2SCAN": {"neighbours_ang": "1 Rh at 1.908, 3 Rh at 1.916, 6 Rh at 3.143, 3 Rh at 3.158, 3 Rh at 3.214", "bader_charge_e": -0.87, "segregation_on_the_coarser_mesh_eV": -0.078}}, {"height_ang": 9.31, "role": "the reference", "stands_at_eV": 0.0, "r2SCAN": {"neighbours_ang": "4 Rh at 1.911, 3 Rh at 3.153, 6 Rh at 3.159, 3 Rh at 3.189", "bader_charge_e": -0.87}}, {"height_ang": -10.97, "segregation_energy_eV": {"r2SCAN": 1.009}, "r2SCAN": {"neighbours_ang": "6 Rh at 2.053", "bader_charge_e": -0.92, "segregation_on_the_coarser_mesh_eV": 1.005}}], "relaxation_volume_at_the_reference_from_the_cell's_pressure_r2SCAN_ang3": 11.9, "clean_fault_r2SCAN": {"energy_mJ_per_m2": 248, "expansion_along_the_normal_ang": 0.0, "volume_for_each_site_ang3": 13.73}, "perfect_crystal_r2SCAN": {"space_group": "Fm-3m (225)", "unstrained_cell_to_which_the_indices_refer": {"a_ang": 3.801, "b_ang": 3.801, "c_ang": 3.801, "alpha": 90.0, "beta": 90.0, "gamma": 90.0}, "bulk_modulus_at_fixed_shape_and_sites_GPa": 281}, "structures_r2SCAN": {"about": "The atoms are those nearest the guest, in Å from it, with z along the fault's normal.", "cell_ang": [[8.063, -4.655, 0.0], [0.0, 9.311, 0.0], [0.0, 0.0, 24.144]], "at_a_height_of_2.7_ang": ["O 0.000 0.000 0.000", "Rh -1.549 -0.894 0.688", "Rh 0.000 1.788 0.688", "Rh 1.549 -0.894 0.688", "Rh 0.000 0.000 -1.917", "Rh 1.342 2.330 -1.607", "Rh 2.689 -0.003 -1.607", "Rh -1.347 -2.327 -1.607", "Rh 1.347 -2.327 -1.607", "Rh -2.689 -0.003 -1.607", "Rh -1.342 2.330 -1.607", "Rh 2.684 1.549 0.602", "Rh 0.000 -3.099 0.602", "Rh -2.684 1.549 0.602", "Rh -1.343 0.775 2.820", "Rh 0.000 -1.550 2.820", "Rh 1.343 0.775 2.820", "Rh -1.357 3.926 0.612", "Rh 2.722 -3.138 0.612", "Rh -1.393 -0.804 -3.885", "Rh 0.000 1.608 -3.885", "Rh 1.393 -0.804 -3.885", "Rh -2.720 -1.571 2.848", "Rh 2.720 -1.571 2.848", "Rh 0.000 3.141 2.848", "Rh 2.682 1.548 -3.817", "Rh 0.000 -3.097 -3.817", "Rh -2.682 1.548 -3.817", "Rh 4.026 2.324 -1.598", "Rh 0.000 -4.649 -1.598"], "at_the_reference": ["O 0.000 0.000 0.000", "Rh 0.000 0.000 -1.910", "Rh -1.555 -0.898 0.657", "Rh 0.000 1.795 0.657", "Rh 1.555 -0.898 0.657", "Rh 2.687 1.551 0.565", "Rh 0.000 -3.102 0.565", "Rh -2.687 1.551 0.565", "Rh 1.349 2.334 -1.647", "Rh 2.696 0.001 -1.647", "Rh -1.347 -2.335 -1.647", "Rh 1.347 -2.335 -1.647", "Rh -2.696 0.001 -1.647", "Rh -1.349 2.334 -1.647", "Rh -1.343 0.776 2.786", "Rh 0.000 -1.551 2.786", "Rh 1.343 0.776 2.786", "Rh -1.359 3.926 0.572", "Rh 2.721 -3.140 0.572", "Rh -1.370 0.791 -3.899", "Rh 0.000 -1.582 -3.899", "Rh 1.370 0.791 -3.899", "Rh -2.718 -1.569 2.816", "Rh 2.718 -1.569 2.816", "Rh 0.000 3.139 2.816", "Rh 4.029 2.326 -1.640", "Rh 0.000 -4.653 -1.640", "Rh -4.029 2.326 -1.640", "Rh -2.688 -1.552 -3.840", "Rh 2.688 -1.552 -3.840"]}, "run_times": ["r²SCAN relaxation of the perfect crystal, in the DFT code (1 atoms): 13 s on 8 vCPUs (AMD EPYC).", "r²SCAN relaxation of a fault, with single points of it and of the perfect crystal, in the DFT code (11 atoms): 267 s on 16 vCPUs (AMD EPYC).", "a search of a guest's sites and forms on the learned potential PET-MAD (132 atoms): 43 s on 16 vCPUs (AMD EPYC).", "r²SCAN runs of the wide cell without a guest, in the DFT code, 2 runs (132 atoms): 95 to 260 s each on 16 vCPUs (AMD EPYC).", "r²SCAN relaxation and single point of a guest at one site, in the DFT code, 6 runs (133 atoms): 1,868 to 3,521 s each on 16 vCPUs (AMD EPYC).", "PBEsol search for the perfect crystal's volume, in the DFT code (1 atoms): 7 s on 8 vCPUs (AMD EPYC).", "PBEsol single points on r²SCAN's structures, in the DFT code, 3 runs (133 atoms): 1,267 to 1,427 s each on 16 vCPUs (AMD EPYC).", "RPBE search for the perfect crystal's volume, in the DFT code (1 atoms): 8 s on 8 vCPUs (AMD EPYC).", "RPBE single points on r²SCAN's structures, in the DFT code, 3 runs (133 atoms): 1,304 to 1,418 s each on 16 vCPUs (AMD EPYC)."]}